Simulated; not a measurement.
{"formula": "LaO(NO3)", "space_group": "Pcca", "property": "Bader charges", "method": {"name": "r²SCAN+rVV10, with Bader's analysis of the density", "program": "our DFT code", "known_error": "In our tests on over 100 crystals, our DFT code's and VASP's mean charges of an element differed by 0.01 e in the median, and by about 0.3 e at most, in perchlorates, where our DFT code's match a calculation with all the electrons."}, "notes": ["Sites are numbered by element in the order of the structure's list, and are given only where an element's atoms differ by 0.05 e or more.", "A Bader charge is not an oxidation state: in a salt it's usually smaller, and in an alloy it also counts how the atoms share the space.", "Our own script averages the atoms' charges, and gives any maximum of the density on a bond between two like atoms of a non-metal or metalloid to those atoms.", "The remaining notes are on the crystal's structure and ground state.", "Only estimates put some other structures of this formula higher, so one may still be lower. They rest partly on a stored DFT result in VASP's r²SCAN+rVV10, shifted by a fit to the scale of our DFT code's r²SCAN+rVV10, and partly on a structure that a learned potential relaxed, and DFT didn't.", "The gap in r²SCAN+rVV10 is typically 20 to 30% too narrow, by our tests."], "values": {"mean_charges_e": {"La": 2.19, "N": 0.92, "O": -0.78}, "charges_of_unlike_sites_e": {"O1": -0.44, "O2": -1.34, "O3": -0.67}, "mean_basin_volumes_Å3": {"La": 18.2, "N": 5.4, "O": 13.2}}, "structure": {"cell": {"a": 5.818, "b": 9.024, "c": 5.817}, "sites": [["La", "4c", 0, 0.1353, 0.25], ["N", "4c", 0, 0.6287, 0.25], ["O", "4c", 0, 0.4954, 0.25], ["O", "4d", 0.25, 0, 0.0107], ["O", "8f", 0.1303, 0.2965, 0.8835]], "relaxed_in": "r²SCAN+rVV10", "starting_structure": "a guess, made by putting other elements into another crystal's structure, and relaxing or resizing it with learned potentials"}, "ground_state": {"method": "r²SCAN+rVV10", "program": "our DFT code", "energy_above_hull_meV_per_atom": 0, "magnetic_order": "none"}, "run_times": {"this_property": ["Our DFT code, r²SCAN+rVV10 single point with Bader charges (24 atoms, 150 k-points): 11 s on 16 vCPUs (AMD EPYC)."]}}